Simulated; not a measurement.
{"series": "Adsorption of H2S and the thiols, RSH, on hydroxylated α-Al₂O₃(0001), with 15.3 bridging OH per nm², beyond DFT", "what_changes": "the group R", "about": "These values are gathered from the members' own records, and the series may have further members that aren't given here. A pair of members is compared in the methods that have both. The methods disagree on it if two put it in opposite orders, each by more than any stated margin, and it's otherwise too close to tell if one is within that margin. Signs are counted likewise. A percentage is null where the mean size is within the margin. Agreement between methods doesn't show that they're right.", "quantities": [{"quantity": "adsorption energy, in eV", "methods_and_checks": ["Plane-wave PAW DFT, with one adsorbate in a periodic slab's cell. A learned potential proposed the poses, r²SCAN+rVV10 relaxed the best, and the other functionals took its lowest structure, which they relaxed again on metals and left as it was elsewhere, so another form may be lower in them. Each value is for the lowest structure found in which the adsorbate stays whole, counted from the clean slab and the free adsorbate, and is negative for binding. A member that reacted in every start, or in effect in its lowest structure, is missing. Reactions weren't searched for and no barrier was calculated, so a member with no remark on a lower product may be only metastable too. Members can also differ in their cell, as each one's coverage shows, and unlike surfaces in their slab's thickness and in how fully they're ended. The methods beyond DFT are single points on r²SCAN+rVV10's structures. The RPA takes the whole slab and PBEsol's orbitals, and rSE adds renormalised single excitations. A CCSD(T)-corrected value is RPA+rSE's on the slab, or failing that r²SCAN+rVV10's, plus CCSD(T)'s difference from it on a capped cluster."], "members": [{"member": "H2S", "note": "0.7 per nm²; hydrogen-bonded; in r²SCAN+rVV10 its class is unchecked against measurements; in RPA+rSE its class is unchecked against measurements", "RPA+rSE": -0.37, "RPA": -0.26, "r²SCAN+rVV10": -0.44, "rev-vdW-DF2": -0.4, "RPBE-D3": -0.47, "HSE06-D3": -0.47, "ωB97M-V": -0.38}, {"member": "EtSH", "note": "0.7 per nm²; hydrogen-bonded; in r²SCAN+rVV10 its class is unchecked against measurements; in RPA+rSE its class is unchecked against measurements", "RPA+rSE": -0.51, "RPA": -0.35, "r²SCAN+rVV10": -0.58, "rev-vdW-DF2": -0.53, "RPBE-D3": -0.6, "HSE06-D3": -0.66, "ωB97M-V": -0.55}], "agreement": {"margin": 0.05, "all methods": {"on_each_member's_sign": {"agree": 2, "disagree": 0}, "on_each_pair's_order": {"agree": 1, "disagree": 0}}, "RPA against RPA+rSE": {"on_each_member's_sign": {"agree": 2, "disagree": 0}, "on_each_pair's_order": {"agree": 1, "disagree": 0}, "mean_difference": 0.135, "mean_absolute_difference_as_percent_of_the_mean_size": 30.7, "mean_absolute_difference_in_changes_between_members_as_percent_of_their_mean_size": 35.7}, "r²SCAN+rVV10 against RPA+rSE": {"on_each_member's_sign": {"agree": 2, "disagree": 0}, "on_each_pair's_order": {"agree": 1, "disagree": 0}, "mean_difference": -0.07, "mean_absolute_difference_as_percent_of_the_mean_size": 15.9, "mean_absolute_difference_in_changes_between_members_as_percent_of_their_mean_size": 0.0}, "rev-vdW-DF2 against RPA+rSE": {"on_each_member's_sign": {"agree": 2, "disagree": 0}, "on_each_pair's_order": {"agree": 1, "disagree": 0}, "mean_difference": -0.025, "mean_absolute_difference_as_percent_of_the_mean_size": 5.7, "mean_absolute_difference_in_changes_between_members_as_percent_of_their_mean_size": 7.1}, "RPBE-D3 against RPA+rSE": {"on_each_member's_sign": {"agree": 2, "disagree": 0}, "on_each_pair's_order": {"agree": 1, "disagree": 0}, "mean_difference": -0.095, "mean_absolute_difference_as_percent_of_the_mean_size": 21.6, "mean_absolute_difference_in_changes_between_members_as_percent_of_their_mean_size": 7.1}, "HSE06-D3 against RPA+rSE": {"on_each_member's_sign": {"agree": 2, "disagree": 0}, "on_each_pair's_order": {"agree": 1, "disagree": 0}, "mean_difference": -0.125, "mean_absolute_difference_as_percent_of_the_mean_size": 28.4, "mean_absolute_difference_in_changes_between_members_as_percent_of_their_mean_size": 35.7}, "ωB97M-V against RPA+rSE": {"on_each_member's_sign": {"agree": 2, "disagree": 0}, "on_each_pair's_order": {"agree": 1, "disagree": 0}, "mean_difference": -0.025, "mean_absolute_difference_as_percent_of_the_mean_size": 5.7, "mean_absolute_difference_in_changes_between_members_as_percent_of_their_mean_size": 21.4}}}]}